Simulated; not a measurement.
{"formula": "FrP", "space_group": "P2_12_12_1", "property": "orbital make-up of the electronic states", "method": {"name": "r²SCAN+rVV10, with Löwdin's projections of the states", "program": "our DFT code", "known_error": "In our tests on 61 crystals, our DFT code and VASP agreed within 0.05 eV on a centre and 1 point on a share nine times in ten, but another choice of orbitals often changes a share by 10 to 60% of itself, and typically moves a centre by 0.1 eV, or by 0.3 for an early metal's d and 0.7 for a metal's p."}, "notes": ["Our DFT code projects the states on free atoms' orbitals, made orthogonal by Löwdin's method, and our own script averages over energy, so counts and shares are approximate.", "A shell's centre is the mean energy of the middle 80% of its filled states, over all its element's atoms, and its marks are the means around their 10% and 90% points. Its count includes its share of the bonds, so a formally empty shell has one too.", "Energies are from the valence-band top, and states are counted down to −17 eV. A shell may have gaps between its marks, so its centre is a mean and needn't be a level. Weight in a distant band can pull a mark far out, and the centre too.", "The shares of the highest filled and the lowest empty state are means over any states that are degenerate with them. Those within 0.3 eV can differ, since a flatter band nearby can outweigh that state.", "The values leave out spin–orbit coupling.", "The remaining notes are on the crystal's structure and ground state.", "Nearly all the compounds of Fr from which the hull is built are copies of like elements' compounds, so a missing competing phase is likelier than usual."], "caution": "Some of these results are doubtful; see the notes after them.", "values": {"filled_shells": {"P 3p": {"electrons_per_atom": 3.9, "centre_eV": -2.74, "lower_mark_eV": -8.2, "upper_mark_eV": -0.5}}, "shares_within_0.3_eV_of_the_valence_band_top_percent": {"P 3p": 85, "the rest": 15}, "shares_within_0.3_eV_of_the_conduction_band_bottom_percent": {"P 3p": 24, "the rest": 76}, "shares_of_the_highest_filled_state_percent": {"P 3p": 88, "the rest": 12}, "shares_of_the_lowest_empty_state_percent": {"P 3p": 30, "the rest": 70}}, "structure": {"cell": {"a": 6.248, "b": 7.168, "c": 12.963}, "sites": [["Fr", "4a", 0.1159, 0.1301, 0.413], ["Fr", "4a", 0.1523, 0.3617, 0.7848], ["P", "4a", 0.112, 0.602, 0.5269], ["P", "4a", 0.1491, 0.189, 0.0857]], "relaxed_in": "r²SCAN+rVV10", "starting_structure": "a guess, made by putting other elements into another crystal's structure, with its cell estimated from like compounds, by learned potentials and a fit to DFT's volumes"}, "ground_state": {"method": "r²SCAN+rVV10", "program": "our DFT code", "energy_above_hull_meV_per_atom": 18, "magnetic_order": "none"}, "notes_on_the_results": {"notes": ["The rest of the states lies in shells that aren't named, such as most elements' outer s, or in no orbital, as between the atoms. At the conduction-band bottom it is so large that the named shells are a poor description. Most metals' empty p shells aren't projected on, so their neighbours' counts and shares take in part of that weight.", "The remaining notes are on the crystal's structure and ground state.", "At its size, the gap in r²SCAN+rVV10 is typically 20 to 40% too narrow, by our tests, and can be under half the real one."]}, "run_times": {"this_property": ["Our DFT code, r²SCAN+rVV10 single point with density of states (16 atoms, 60 k-points, 360-point k-mesh for the density of states): 2.5 min on 16 vCPUs (Intel Xeon)."]}}